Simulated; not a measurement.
{"formula": "Y3Ga2Sn3", "space_group": "Cmcm", "property": "orbital make-up of the electronic states", "method": {"name": "r²SCAN, with Löwdin's projections of the states", "program": "our DFT code", "known_error": "In our tests on 61 crystals, our DFT code and VASP agreed within 0.05 eV on a centre and 1 point on a share nine times in ten, but another choice of orbitals often changes a share by 10 to 60% of itself, and typically moves a centre by 0.1 eV, or by 0.3 for an early metal's d and 0.7 for a metal's p."}, "notes": ["Our DFT code projects the states on free atoms' orbitals, made orthogonal by Löwdin's method, and our own script averages over energy, so counts and shares are approximate.", "A shell's centre is the mean energy of the middle 80% of its filled states, over all its element's atoms, and its marks are the means around their 10% and 90% points. Its count includes its share of the bonds, so a formally empty shell has one too.", "Energies are from the Fermi level, and states are counted down to −17 eV. A shell may have gaps between its marks, so its centre is a mean and needn't be a level. Weight in a distant band can pull a mark far out, and the centre too.", "Densities of states are of both spins, and are converged to about 5%, except beside narrow peaks and in dips. Those at the Fermi level are averaged over about 0.1 eV, so beside a steep edge they take in its tail.", "The rest of the states lies in shells that aren't named, such as most elements' outer s, or in no orbital, as between the atoms. Most metals' empty p shells aren't projected on, so their neighbours' counts and shares take in part of that weight.", "The d shell of Y is wide enough to take in part of the neighbours' states, so its weight in the filled states and at the Fermi level can be too high.", "These states are calculated without spin–orbit coupling, which would split Sn 5p."], "structure": {"cell": {"a": 9.814, "b": 7.878, "c": 9.962}, "sites": [["Y", "4c", 0, 0.1395, 0.25], ["Y", "8e", 0.2999, 0, 0], ["Ga", "8f", 0, 0.1776, 0.541], ["Sn", "4c", 0, 0.5266, 0.25], ["Sn", "8g", 0.202, 0.7957, 0.25]], "relaxed_in": "r²SCAN", "starting_structure": "a guess, made by putting other elements into another crystal's structure, and relaxing or resizing it with learned potentials"}, "values": {"filled_shells": {"Y 4d": {"electrons_per_atom": 2.2, "centre_eV": -2.32, "lower_mark_eV": -6.7, "upper_mark_eV": -0.4}, "Ga 4s": {"electrons_per_atom": 1.2, "centre_eV": -6.27, "lower_mark_eV": -9.2, "upper_mark_eV": -2.5}, "Ga 4p": {"electrons_per_atom": 2.1, "centre_eV": -3.0, "lower_mark_eV": -7.8, "upper_mark_eV": -0.8}, "Sn 5s": {"electrons_per_atom": 1.3, "centre_eV": -7.66, "lower_mark_eV": -10.3, "upper_mark_eV": -3.8}, "Sn 5p": {"electrons_per_atom": 2.7, "centre_eV": -2.98, "lower_mark_eV": -7.2, "upper_mark_eV": -1.0}}, "states_at_the_fermi_level_per_eV_per_atom": 0.29, "mean_states_per_eV_per_atom_in_ranges_from_the_fermi_level": {"−1.5 to 0 eV": 0.47, "−0.3 to 0 eV": 0.34, "0 to 0.3 eV": 0.31, "0 to 1.5 eV": 0.47}, "shares_at_the_fermi_level_percent": {"Y 4d": 54, "Sn 5p": 21, "Ga 4p": 17, "Ga 4s": 2, "Sn 5s": 2, "the rest": 4}, "states_at_the_fermi_level_per_eV_per_atom_of_its_element": {"Y 4d": 0.42, "Ga 4s": 0.027, "Ga 4p": 0.19, "Sn 5s": 0.015, "Sn 5p": 0.16}}, "ground_state": {"method": "r²SCAN", "program": "our DFT code", "energy_above_hull_meV_per_atom": 43, "magnetic_order": "none"}, "notes_on_the_results": {"notes": ["Within 1.5 eV of the Fermi level the density of states, per eV and atom and averaged over about 0.1 eV, is highest (0.65) at −1.35 eV. Within 1.5 eV of the Fermi level it is lowest (0.25) at +0.40 eV."]}, "run_times": {"this_property": ["Our DFT code, r²SCAN single point with density of states (16 atoms, 144 k-points, 847-point k-mesh for the density of states): 48 s on 16 vCPUs (AMD EPYC)."]}}